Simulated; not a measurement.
{"material": "P4₂/mnm SnO₂(110) on F-43m GaP(110)", "family": "junctions of semiconductors and insulators", "design": {"substrate": "GaP", "film": "SnO2", "fit": 1}, "method": "One abrupt interface between two stoichiometric slabs in vacuum, at 0 K, with the film strained to the substrate. Indices are on the axes of each space group's standard setting. Each crystal was relaxed beforehand in r²SCAN+rVV10 in VASP. The learned potential PET-MAD ranked its faces and endings, and with D3 chose the arrangement, and but for magnetic metals and some other magnets set the film's thinning and inner displacements and each slab's far face, which DFT holds as they are. r²SCAN+rVV10 in our DFT code (PAW, 480 eV, dipole correction) relaxed up to 6 Å on each side of the interface, and the same atoms of each slab alone, for up to three pairs of endings. The values are those of the pair with the highest work of separation less the cost of its two cuts, which is the potential's less what the bare slabs gain in DFT. Band edges are those of the unstrained bulk crystals in HSE06, plus any spin–orbit shift from r²SCAN in VASP, lined up by the atoms' potentials in each slab's middle, and followed to the interface along any field there.", "check_against_measurements": {"summary": "The valence offsets were compared with published measurements on 103 pairs, whatever face was measured, and the conduction offsets on 40, many of them derived from measured gaps. They were 0.91 and 0.93 eV off (root mean square). Half of the valence offsets were within 0.38 eV, but 19 missed by over 1 eV, and the worst by 3.9 eV. Sorted afterwards, those with a face that is said to be made neutral by a partly filled plane, or with a warning of a field, did no better than predicting no change, and those with a gap of over 6 eV were about 1.2 eV off. The work and the dipole are unchecked. About a fifth of the library was added after this comparison: most of its magnets, ordered alloys and semimetals, every crystal of over 24 atoms, and those with Pr, Nd or a noble gas.", "properties": {"valence offset": {"bar": "missed, with a mean error in a change of 0.92 eV, against a bar of 0.35 and 1.76 for predicting no change", "least_change_taken_as_resolved": "0.95 eV"}, "conduction offset": {"bar": "missed, with a mean error in a change of 0.70 eV, against a bar of 0.35 and 1.42 for predicting no change", "least_change_taken_as_resolved": "0.95 eV"}}}, "known_limit": "Our DFT code often warns that a k-mesh, which is shifted off Γ, lacks the crystal's symmetry. For 107 bulk crystals with that warning, the HSE06 gaps were within 0.1 eV of VASP's. Its effect on the slabs is untested.", "warnings": ["Nothing tests how far the two crystals would react in time, or whether this interface could be grown. Other faces, endings or oxygen contents can give very different values."], "caution": "Some of these results are doubtful; see the notes after them.", "substrate": {"formula": "GaP", "space_group": "F-43m", "lattice_lengths_A": [5.434, 5.434, 5.434], "face": "(110)", "cells_in_the_ending": 1, "outer_planes_before_relaxing": "GaP, GaP at 1.9 Å", "on_the_relaxed_bare_face": "each element's outermost atom lies at a depth of 0.0 Å for P and 0.6 Å for Ga", "hse06_gap_eV": 2.21, "r2scan_rvv10_gap_without_spin_orbit_coupling_eV": 1.79, "spin_orbit_coupling_included": true, "bare_ionisation_energy_eV": 5.75, "bare_electron_affinity_eV": 3.53}, "film": {"formula": "SnO2", "space_group": "P4_2/mnm", "lattice_lengths_A": [4.752, 4.752, 3.205], "face": "(110)", "cells_in_the_ending": 1, "outer_planes_before_relaxing": "O, Sn₂O₂ at 1.3 Å, O at 2.6 Å", "on_the_relaxed_bare_face": "each element's outermost atom lies at a depth of 0.0 Å for O and 1.2 Å for Sn", "note": "The lattice lengths are the unstrained crystal's, and the bare levels the strained film's.", "hse06_gap_eV": 2.85, "r2scan_rvv10_gap_without_spin_orbit_coupling_eV": 1.75, "spin_orbit_coupling_included": true, "bare_ionisation_energy_eV": 9.28, "bare_electron_affinity_eV": 6.43}, "fit": "3 cells of SnO₂(110) on 3 of GaP(110), with [1-10] along [1-1-2], in 62.6 Å² and 168 atoms; the film is strained by −1.0% and −2.1% in the plane and +1.0% along its normal", "values": {"valence_offset_eV": -2.51, "conduction_offset_eV": -1.87, "work_of_separation_J_per_m2": 1.44, "shortest_distance_across_A": 1.67, "interface_dipole_eV": 1.03, "alignment": "staggered (type II), with the lower conduction edge in SnO₂ and the higher valence edge in GaP"}, "standard_errors": {"valence_offset_eV": 0.2, "conduction_offset_eV": 0.2, "interface_dipole_eV": 0.2}, "definitions": {"valence_offset_eV": "The film's valence edge less the substrate's.", "conduction_offset_eV": "The film's conduction edge less the substrate's.", "work_of_separation_J_per_m2": "The energy to part the interface into two relaxed slabs, with the film still strained.", "shortest_distance_across_A": "The shortest distance between an atom of the substrate and one of the film.", "interface_dipole_eV": "How far joining raises the film's levels against the substrate's, from where a common vacuum level puts them.", "standard_errors": "Rough allowances for tied endings, a field in a slab, charge in r²SCAN's bands or a semimetal's gap on the k-mesh. They aren't statistical, and leave out the method's own error."}, "search": ["the learned potential PET-MAD, with D3's dispersion, relaxed 32 placings, and has a work of separation of 1.38 J/m² for this one", "GaP ends, before relaxing and in one cell of its face, in GaP, GaP at 1.9 Å", "SnO₂ ends, before relaxing and in one cell of its face, in O, Sn₂O₂ at 1.3 Å, O at 2.6 Å"], "other_endings": [], "bonding": "shortest distance across 1.67 Å (O–P, the film's atom first); contacts within 1.17 times their covalent radii and 0.7 Å of both atoms' shortest: O–P 1.6 per nm² at 1.67 Å, O–Ga 3.2 per nm² at 1.87–1.98 Å, Sn–Ga 1.6 per nm² at 2.64 Å, Sn–P 1.6 per nm² at 2.67 Å", "structure": {"cell_A": [[3.843, 5.434, 0.0], [-7.685, 5.434, 0.0], [0.0, 0.0, 51.84]], "symbols": "Ga P Ga P Ga P Ga P Ga P Ga P Ga P Ga P Ga P Ga P Ga P Ga P Ga P Ga P Ga P Ga P Ga P Ga P Ga P Ga P Ga P Ga P Ga P Ga P Ga P Ga P Ga P Ga P Ga P Ga P O Sn Sn O O O O Sn Sn O O O O Sn Sn O O O O Sn Sn O O O O Sn Sn O O O O Sn Sn O O O O Sn Sn O O O O Sn Sn O O O O Sn Sn O O O O Sn Sn O O O O Sn Sn O O O O Sn Sn O O O O Sn Sn O O O O Sn Sn O O O O Sn Sn O O O O Sn Sn O O O O Sn Sn O O O O Sn Sn O O O", "substrate_atoms": 60, "positions_from_the_learned_potential_A": [[-1.93, 7.77, 7.26], [-3.85, 6.64, 6.66], [-3.84, 5.44, 8.71], [-5.77, 4.08, 8.8], [-1.92, 8.14, 10.73], [-3.84, 6.77, 10.69], [-3.84, 5.43, 12.62], [-1.92, 9.51, 12.62], [-1.92, 8.15, 14.55], [-3.84, 6.79, 14.55], [-3.84, 5.43, 16.47], [-1.92, 9.51, 16.47], [-1.92, 8.15, 18.39], [-3.84, 6.79, 18.39], [-3.81, 5.46, 20.31], [-5.72, 4.1, 20.33], [-1.84, 8.28, 22.36], [-3.74, 6.91, 22.16], [-3.66, 5.57, 24.05], [-5.64, 4.34, 24.23], [-5.77, 7.77, 7.26], [-0.01, 1.2, 6.66], [-0.0, 0.0, 8.71], [1.92, 4.08, 8.8], [-5.76, 8.14, 10.73], [-0.0, 1.34, 10.69], [0.0, 0.0, 12.62], [1.92, 4.08, 12.62], [1.92, 2.72, 14.55], [0.0, 1.36, 14.55], [0.0, 0.0, 16.47], [1.92, 4.08, 16.47], [1.92, 2.72, 18.39], [0.0, 1.36, 18.39], [-7.66, 5.42, 20.31], [1.92, 4.09, 20.31], [-5.74, 8.1, 22.2], [-0.01, 1.37, 22.18], [0.06, 0.21, 24.21], [2.0, 4.15, 24.05], [-1.93, 2.34, 7.26], [-0.01, 6.64, 6.66], [-0.0, 5.44, 8.71], [-1.92, 4.08, 8.8], [-1.92, 2.7, 10.73], [-0.0, 6.77, 10.69], [0.0, 5.43, 12.62], [-1.92, 4.08, 12.62], [-1.92, 2.72, 14.55], [0.0, 6.79, 14.55], [0.0, 5.43, 16.47], [-1.92, 4.08, 16.47], [-1.92, 2.72, 18.39], [-0.0, 6.79, 18.39], [-0.06, 5.39, 20.28], [-1.96, 4.03, 20.3], [-2.02, 2.58, 22.17], [-0.1, 6.69, 22.22], [-0.21, 5.03, 23.89], [-2.13, 3.74, 24.13], [0.0, 0.73, 45.18], [1.92, 3.44, 43.7], [-1.28, 1.63, 43.99], [-0.08, 3.33, 43.96], [1.35, 5.36, 44.0], [-0.01, 0.71, 42.53], [1.93, 3.45, 41.71], [0.0, 0.73, 40.47], [0.64, 4.35, 40.37], [1.81, 6.0, 40.41], [-0.52, 2.7, 40.43], [1.93, 3.45, 39.1], [0.0, 0.73, 38.36], [1.93, 3.45, 37.04], [-1.28, 1.64, 37.04], [-0.1, 3.29, 37.03], [1.39, 5.42, 37.04], [0.01, 0.73, 35.71], [1.93, 3.45, 34.97], [0.01, 0.73, 33.64], [0.65, 4.36, 33.64], [1.82, 6.01, 33.64], [-0.53, 2.7, 33.64], [1.93, 3.45, 32.32], [0.0, 0.73, 31.58], [1.93, 3.43, 30.29], [-1.27, 1.63, 30.25], [-0.1, 3.29, 30.23], [1.39, 5.4, 30.19], [0.01, 0.74, 28.88], [1.95, 3.39, 28.18], [0.0, 0.75, 26.79], [0.66, 4.41, 27.06], [1.81, 6.07, 26.92], [-0.5, 2.76, 26.89], [1.87, 3.42, 25.52], [-2.56, 2.54, 45.18], [-0.64, 5.25, 43.7], [-3.84, 3.44, 43.99], [-2.64, 5.14, 43.96], [-1.21, 7.17, 44.0], [-2.57, 2.53, 42.53], [-0.63, 5.26, 41.71], [-2.56, 2.54, 40.47], [-1.92, 6.16, 40.37], [-0.75, 7.81, 40.41], [-3.08, 4.51, 40.43], [-0.64, 5.26, 39.1], [-2.56, 2.54, 38.36], [-0.63, 5.26, 37.04], [-3.84, 3.45, 37.04], [-2.66, 5.1, 37.03], [-1.17, 7.23, 37.04], [-2.56, 2.54, 35.71], [-0.64, 5.26, 34.97], [-2.56, 2.54, 33.64], [-1.92, 6.17, 33.64], [-0.74, 7.82, 33.64], [-3.09, 4.51, 33.64], [-0.64, 5.26, 32.32], [-2.56, 2.54, 31.58], [-0.65, 5.26, 30.31], [-3.84, 3.45, 30.27], [-2.68, 5.11, 30.26], [-1.16, 7.22, 30.26], [-2.56, 2.56, 28.93], [-0.69, 5.27, 28.26], [-2.52, 2.62, 26.89], [-1.91, 6.17, 26.9], [-0.7, 7.81, 26.82], [-3.13, 4.54, 26.91], [-0.43, 5.45, 25.69], [-5.12, 4.35, 45.18], [-3.2, 7.06, 43.7], [-6.41, 5.25, 43.99], [-5.2, 6.96, 43.96], [-3.77, 8.98, 44.0], [-5.13, 4.34, 42.53], [-3.19, 7.08, 41.71], [-5.12, 4.35, 40.47], [-4.48, 7.98, 40.37], [-3.31, 9.63, 40.41], [-5.65, 6.32, 40.43], [-3.2, 7.07, 39.1], [-5.12, 4.35, 38.36], [-3.2, 7.07, 37.04], [-6.4, 5.26, 37.04], [-5.22, 6.92, 37.03], [-3.73, 9.04, 37.04], [-5.12, 4.35, 35.71], [-3.2, 7.07, 34.97], [-5.12, 4.35, 33.64], [-4.48, 7.98, 33.64], [-3.3, 9.63, 33.64], [-5.65, 6.32, 33.64], [-3.2, 7.07, 32.32], [-5.12, 4.35, 31.58], [-3.19, 7.08, 30.28], [-6.41, 5.26, 30.24], [-5.22, 6.91, 30.22], [-3.74, 9.04, 30.24], [-5.13, 4.32, 28.92], [-3.15, 7.09, 28.2], [-5.19, 4.28, 26.87], [-4.46, 7.89, 26.88], [-3.38, 9.57, 26.95], [-5.63, 6.27, 26.89], [-3.26, 6.85, 25.48]], "relaxed_positions_A": [[-1.93, 7.77, 7.26], [-3.85, 6.64, 6.66], [-3.84, 5.44, 8.71], [-5.77, 4.08, 8.8], [-1.92, 8.14, 10.73], [-3.84, 6.77, 10.69], [-3.84, 5.43, 12.62], [-1.92, 9.51, 12.62], [-1.92, 8.15, 14.55], [-3.84, 6.79, 14.55], [-3.84, 5.43, 16.47], [-1.92, 9.51, 16.47], [-1.92, 8.15, 18.39], [-3.84, 6.79, 18.39], [-3.81, 5.46, 20.31], [-5.72, 4.1, 20.34], [-1.84, 8.28, 22.35], [-3.74, 6.9, 22.18], [-3.67, 5.57, 24.06], [-5.63, 4.32, 24.25], [-5.77, 7.77, 7.26], [-0.01, 1.2, 6.66], [-0.0, 0.0, 8.71], [1.92, 4.08, 8.8], [-5.76, 8.14, 10.73], [-0.0, 1.34, 10.69], [0.0, 0.0, 12.62], [1.92, 4.08, 12.62], [1.92, 2.72, 14.55], [0.0, 1.36, 14.55], [0.0, 0.0, 16.47], [1.92, 4.08, 16.47], [1.92, 2.72, 18.39], [0.0, 1.36, 18.39], [-7.67, 5.43, 20.31], [1.92, 4.08, 20.32], [-5.74, 8.11, 22.21], [-0.01, 1.37, 22.21], [0.06, 0.17, 24.2], [1.98, 4.16, 24.05], [-1.93, 2.34, 7.26], [-0.01, 6.64, 6.66], [-0.0, 5.44, 8.71], [-1.92, 4.08, 8.8], [-1.92, 2.7, 10.73], [-0.0, 6.77, 10.69], [0.0, 5.43, 12.62], [-1.92, 4.08, 12.62], [-1.92, 2.72, 14.55], [0.0, 6.79, 14.55], [0.0, 5.43, 16.47], [-1.92, 4.08, 16.47], [-1.92, 2.72, 18.39], [0.0, 6.79, 18.39], [-0.05, 5.39, 20.28], [-1.96, 4.02, 20.31], [-2.02, 2.58, 22.18], [-0.1, 6.68, 22.22], [-0.22, 5.03, 23.9], [-2.15, 3.73, 24.16], [0.0, 0.75, 45.19], [1.92, 3.46, 43.71], [-1.28, 1.64, 44.0], [-0.08, 3.35, 43.98], [1.35, 5.37, 44.01], [-0.01, 0.73, 42.54], [1.93, 3.47, 41.72], [0.0, 0.74, 40.49], [0.64, 4.37, 40.39], [1.81, 6.02, 40.43], [-0.53, 2.72, 40.44], [1.92, 3.46, 39.11], [0.0, 0.75, 38.38], [1.92, 3.46, 37.05], [-1.28, 1.65, 37.05], [-0.1, 3.31, 37.05], [1.39, 5.43, 37.05], [0.0, 0.75, 35.72], [1.92, 3.46, 34.98], [0.0, 0.75, 33.66], [0.64, 4.37, 33.66], [1.82, 6.03, 33.65], [-0.53, 2.71, 33.66], [1.92, 3.46, 32.33], [0.0, 0.75, 31.59], [1.93, 3.46, 30.28], [-1.27, 1.65, 30.24], [-0.1, 3.32, 30.27], [1.39, 5.42, 30.23], [0.01, 0.77, 28.9], [1.95, 3.42, 28.21], [0.01, 0.79, 26.76], [0.67, 4.44, 27.07], [1.8, 6.11, 26.96], [-0.5, 2.81, 26.93], [1.87, 3.43, 25.55], [-2.56, 2.56, 45.19], [-0.64, 5.27, 43.71], [-3.85, 3.46, 44.0], [-2.64, 5.16, 43.98], [-1.21, 7.18, 44.01], [-2.57, 2.54, 42.54], [-0.64, 5.28, 41.72], [-2.56, 2.56, 40.49], [-1.92, 6.18, 40.39], [-0.75, 7.83, 40.43], [-3.09, 4.53, 40.44], [-0.64, 5.28, 39.11], [-2.56, 2.56, 38.38], [-0.64, 5.28, 37.05], [-3.84, 3.47, 37.05], [-2.66, 5.12, 37.05], [-1.17, 7.24, 37.05], [-2.56, 2.56, 35.72], [-0.64, 5.28, 34.98], [-2.56, 2.56, 33.66], [-1.92, 6.18, 33.66], [-0.74, 7.84, 33.65], [-3.09, 4.53, 33.66], [-0.64, 5.28, 32.33], [-2.56, 2.56, 31.59], [-0.65, 5.28, 30.31], [-3.84, 3.47, 30.27], [-2.68, 5.13, 30.3], [-1.16, 7.25, 30.3], [-2.56, 2.59, 28.94], [-0.69, 5.29, 28.28], [-2.52, 2.65, 26.87], [-1.9, 6.2, 26.91], [-0.71, 7.84, 26.86], [-3.13, 4.57, 26.95], [-0.43, 5.49, 25.7], [-5.12, 4.37, 45.19], [-3.2, 7.08, 43.71], [-6.41, 5.27, 44.0], [-5.2, 6.97, 43.98], [-3.77, 8.99, 44.01], [-5.13, 4.35, 42.54], [-3.2, 7.09, 41.72], [-5.12, 4.37, 40.49], [-4.48, 7.99, 40.39], [-3.31, 9.64, 40.43], [-5.65, 6.34, 40.44], [-3.2, 7.09, 39.11], [-5.12, 4.37, 38.38], [-3.2, 7.09, 37.05], [-6.4, 5.28, 37.05], [-5.23, 6.93, 37.05], [-3.73, 9.05, 37.05], [-5.12, 4.37, 35.72], [-3.2, 7.09, 34.98], [-5.12, 4.37, 33.66], [-4.48, 7.99, 33.66], [-3.31, 9.65, 33.65], [-5.65, 6.34, 33.66], [-3.2, 7.09, 32.33], [-5.12, 4.37, 31.59], [-3.19, 7.1, 30.28], [-6.41, 5.28, 30.24], [-5.22, 6.93, 30.26], [-3.74, 9.06, 30.28], [-5.13, 4.34, 28.94], [-3.14, 7.12, 28.22], [-5.19, 4.31, 26.88], [-4.45, 7.92, 26.89], [-3.37, 9.6, 26.99], [-5.62, 6.31, 26.94], [-3.26, 6.88, 25.49]], "largest_force_eV_per_A": 0.022}, "notes_on_the_results": {"warnings": ["In r²SCAN's narrower gaps the two crystals' bands overlap, so charge that passes between them may make the offsets too small."]}, "run_times": ["structure search with the learned potential PET-MAD and D3 (168 atoms): 392 s on 16 vCPUs (AMD EPYC).", "r²SCAN+rVV10 potentials and edges of a bulk crystal in our DFT code, 2 runs (2 to 6 atoms): 3 to 6 s each on 16 vCPUs (AMD EPYC, Intel Xeon).", "HSE06 band edges of a bulk crystal in our DFT code, 2 runs (2 to 6 atoms): 5 to 8 s each on 16 vCPUs (AMD EPYC, Intel Xeon).", "r²SCAN+rVV10 relaxation of a slab in our DFT code, 3 runs (60 to 168 atoms): 24 to 535 s each on 16 vCPUs (AMD EPYC).", "r²SCAN+rVV10 single point of a slab in our DFT code, 3 runs (60 to 168 atoms): 21 to 207 s each on 16 vCPUs (AMD EPYC, Intel Xeon)."]}